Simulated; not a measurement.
{"material": "amorphous Si₄₄Ta₂₉Mg₂₇ oxide", "family": "silicate, aluminate and oxynitride glasses", "design": {"Al": 0, "Mg": 27, "Sr": 0, "La": 0, "Y": 0, "Sc": 0, "Ta": 29, "Ti": 0, "nitrogen": 0}, "nominal_atomic_percent": {"Si": 15.3, "Ta": 10.09, "Mg": 9.39, "O": 65.22}, "method": "One small cell of this glass, which a learned potential quenched from the melt. r²SCAN in the DFT code relaxed the atoms without spin, in a cell whose volume the potential had set, and HSE06 was run on the result. A gap lies between a cell's highest filled and lowest empty levels at Γ, so tail and defect states count. The formation energy is from the elements' crystals and O₂ and N₂ molecules, with no correction. The quench is many orders of magnitude faster than any real melt's, and the glass has no hydrogen or pores, so a deposited film may be denser or lighter. This composition may crystallise or unmix when it is really melted.", "check_against_measurements": "None of these values has been checked against measurements.", "atoms_in_the_cell": {"Mg": 8, "O": 52, "Si": 12, "Ta": 8}, "shows_crystalline_order": false, "formation_energy_ev_per_atom": -2.907, "r2scan_gap_ev": 3.609, "hse06_gap_ev": 4.756, "relaxation": {"converged": true, "steps": 10, "energy_change_ev": -0.24, "largest_force_left_ev_per_angstrom": 0.011}, "structure_from_the_learned_potential": {"cubic_cell_side_angstrom": 10.386, "positions_angstrom": {"Mg": [[10.207, 8.867, 7.215], [8.948, 2.823, 9.476], [7.667, 5.016, 0.458], [6.477, 4.708, 5.478], [5.432, 9.561, 3.337], [4.598, 6.348, 6.474], [7.848, 0.076, 1.127], [4.594, 8.146, 8.702]], "O": [[5.603, 4.814, 7.316], [4.835, 7.333, 0.201], [8.009, 0.868, 9.75], [0.748, 1.263, 4.263], [3.472, 0.718, 3.751], [0.834, 7.045, 6.551], [10.231, 5.947, 4.065], [9.776, 3.427, 3.409], [5.145, 5.88, 4.621], [5.856, 1.151, 4.27], [7.049, 3.405, 4.31], [9.263, 9.151, 1.418], [9.24, 8.179, 5.613], [9.417, 5.923, 10.215], [6.499, 1.161, 7.516], [8.157, 9.589, 7.503], [6.635, 9.032, 4.764], [1.571, 9.57, 2.121], [1.276, 7.253, 0.506], [5.162, 2.812, 9.001], [0.503, 0.211, 6.711], [2.792, 5.158, 6.323], [8.023, 1.482, 2.689], [4.589, 10.01, 9.102], [9.118, 1.802, 7.754], [0.825, 4.836, 1.792], [5.823, 7.762, 7.222], [2.836, 1.835, 8.72], [7.414, 7.45, 10.157], [5.627, 5.006, 10.173], [4.107, 0.82, 6.341], [8.625, 6.791, 7.765], [8.535, 1.373, 5.203], [9.915, 8.383, 9.245], [6.497, 6.705, 2.167], [1.182, 5.48, 8.476], [3.241, 7.136, 7.767], [2.666, 1.89, 1.352], [4.395, 7.976, 3.188], [9.661, 4.302, 6.235], [6.31, 9.311, 1.474], [1.516, 2.842, 6.302], [0.561, 3.351, 9.848], [7.626, 6.29, 5.496], [1.038, 0.091, 9.934], [3.921, 3.047, 5.084], [0.111, 1.609, 1.636], [2.981, 5.21, 10.309], [4.309, 5.504, 2.118], [8.599, 3.405, 1.009], [7.571, 4.097, 9.028], [1.847, 4.187, 4.056]], "Si": [[4.355, 5.728, 0.536], [6.005, 4.167, 8.736], [4.355, 1.485, 4.895], [7.927, 0.697, 8.129], [8.822, 7.164, 9.308], [2.499, 3.786, 5.467], [6.298, 7.803, 0.948], [1.997, 6.239, 7.331], [5.061, 6.545, 3.171], [0.467, 4.655, 3.354], [7.374, 1.882, 4.224], [9.242, 2.529, 2.174]], "Ta": [[4.654, 1.157, 8.16], [9.514, 6.08, 5.881], [0.467, 8.963, 0.611], [7.379, 8.205, 6.17], [1.667, 1.851, 10.128], [1.775, 0.885, 2.801], [10.281, 1.764, 6.064], [1.037, 5.416, 0.001]]}}, "structure_relaxed_by_dft": {"cubic_cell_side_angstrom": 10.386, "positions_angstrom": {"Mg": [[10.167, 8.822, 7.238], [8.939, 2.851, 9.477], [7.631, 5.011, 0.483], [6.587, 4.735, 5.503], [5.418, 9.546, 3.336], [4.639, 6.316, 6.478], [7.828, 0.095, 1.121], [4.637, 8.155, 8.67]], "O": [[5.628, 4.778, 7.299], [4.837, 7.353, 0.208], [8.026, 0.906, 9.76], [0.711, 1.212, 4.27], [3.465, 0.721, 3.731], [0.853, 7.073, 6.567], [10.304, 5.98, 4.022], [9.736, 3.451, 3.428], [5.191, 5.842, 4.615], [5.855, 1.15, 4.254], [7.059, 3.409, 4.308], [9.252, 9.167, 1.426], [9.244, 8.25, 5.615], [9.399, 5.912, 10.213], [6.51, 1.182, 7.529], [8.166, 9.613, 7.541], [6.62, 9.065, 4.766], [1.547, 9.599, 2.143], [1.223, 7.246, 0.575], [5.17, 2.785, 9.027], [0.499, 0.167, 6.731], [2.746, 5.124, 6.325], [8.033, 1.489, 2.688], [4.66, 10.035, 9.085], [9.115, 1.826, 7.734], [0.828, 4.793, 1.797], [5.852, 7.746, 7.211], [2.843, 1.799, 8.745], [7.412, 7.481, 10.143], [5.596, 5.012, 10.151], [4.148, 0.753, 6.316], [8.638, 6.835, 7.745], [8.522, 1.34, 5.216], [9.915, 8.37, 9.291], [6.53, 6.635, 2.115], [1.159, 5.529, 8.504], [3.267, 7.101, 7.767], [2.658, 1.882, 1.321], [4.452, 7.94, 3.137], [9.646, 4.411, 6.208], [6.324, 9.303, 1.493], [1.471, 2.779, 6.315], [0.556, 3.351, 9.843], [7.656, 6.363, 5.459], [0.934, 0.126, 9.924], [3.899, 3.013, 5.134], [0.137, 1.646, 1.664], [2.951, 5.279, 10.319], [4.314, 5.474, 2.112], [8.59, 3.4, 1.012], [7.56, 4.102, 9.036], [1.831, 4.087, 4.053]], "Si": [[4.351, 5.748, 0.529], [5.994, 4.147, 8.736], [4.351, 1.469, 4.882], [7.935, 0.715, 8.147], [8.813, 7.149, 9.29], [2.466, 3.739, 5.494], [6.311, 7.793, 0.958], [1.995, 6.229, 7.334], [5.085, 6.496, 3.158], [0.474, 4.631, 3.359], [7.375, 1.886, 4.217], [9.245, 2.547, 2.18]], "Ta": [[4.67, 1.167, 8.121], [9.554, 6.167, 5.799], [0.431, 8.979, 0.609], [7.388, 8.261, 6.163], [1.658, 1.854, 10.128], [1.744, 0.905, 2.803], [10.258, 1.692, 6.078], [1.009, 5.425, 0.016]]}}, "run_times": ["a learned potential's quench at 7 K/ps in LAMMPS, 4 melts to a run, 4 runs (397 to 399 atoms): 3,534 to 4,648 s each on 4 vCPUs (AMD EPYC).", "a learned potential's quench of 6 small cells in LAMMPS (80 atoms): 268 s on 4 vCPUs (AMD EPYC).", "r²SCAN relaxation, 6 runs (78 to 80 atoms): 56 to 125 s each on 16 vCPUs (Intel Xeon).", "r²SCAN single point, 6 runs (78 to 80 atoms): 6 to 19 s each on 16 vCPUs (AMD EPYC, Intel Xeon).", "HSE06 single point, 6 runs (78 to 80 atoms): 11 to 40 s each on 16 vCPUs (AMD EPYC, Intel Xeon)."]}